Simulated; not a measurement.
{"material": "P6₃/m Si₃N₄(10-10) on Fm-3m GeTe(100)", "family": "junctions of semiconductors and insulators", "design": {"substrate": "GeTe Fm-3m", "film": "Si3N4", "fit": 1}, "method": "One abrupt interface between two stoichiometric slabs in vacuum, at 0 K, with the film strained to the substrate. Indices are on the axes of each space group's standard setting. Each crystal was relaxed beforehand in r²SCAN+rVV10 in VASP. The learned potential PET-MAD ranked its faces and endings, and with D3 chose the arrangement, and but for magnetic metals and some other magnets set the film's thinning and inner displacements and each slab's far face, which DFT holds as they are. r²SCAN+rVV10 in our DFT code (PAW, 480 eV, dipole correction) relaxed up to 6 Å on each side of the interface, and the same atoms of each slab alone, for up to three pairs of endings. The values are those of the pair with the highest work of separation less the cost of its two cuts, which is the potential's less what the bare slabs gain in DFT. Band edges are those of the unstrained bulk crystals in HSE06, plus any spin–orbit shift from r²SCAN in VASP, lined up by the atoms' potentials in each slab's middle, and followed to the interface along any field there.", "check_against_measurements": {"summary": "The valence offsets were compared with published measurements on 103 pairs, whatever face was measured, and the conduction offsets on 40, many of them derived from measured gaps. They were 0.91 and 0.93 eV off (root mean square). Half of the valence offsets were within 0.38 eV, but 19 missed by over 1 eV, and the worst by 3.9 eV. Sorted afterwards, those with a face that is said to be made neutral by a partly filled plane, or with a warning of a field, did no better than predicting no change, and those with a gap of over 6 eV were about 1.2 eV off. The work and the dipole are unchecked. About a fifth of the library was added after this comparison: most of its magnets, ordered alloys and semimetals, every crystal of over 24 atoms, and those with Pr, Nd or a noble gas.", "properties": {"valence offset": {"bar": "missed, with a mean error in a change of 0.92 eV, against a bar of 0.35 and 1.76 for predicting no change", "least_change_taken_as_resolved": "0.95 eV"}, "conduction offset": {"bar": "missed, with a mean error in a change of 0.70 eV, against a bar of 0.35 and 1.42 for predicting no change", "least_change_taken_as_resolved": "0.95 eV"}}}, "known_limit": "Our DFT code often warns that a k-mesh, which is shifted off Γ, lacks the crystal's symmetry. For 107 bulk crystals with that warning, the HSE06 gaps were within 0.1 eV of VASP's. Its effect on the slabs is untested.", "warnings": ["Spin–orbit coupling may close or invert GeTe's gap, which these edges don't allow for, so they may be out by a few tenths of an eV.", "Nothing tests how far the two crystals would react in time, or whether this interface could be grown. Other faces, endings or oxygen contents can give very different values."], "caution": "Some of these results are doubtful; see the notes after them.", "substrate": {"formula": "GeTe", "space_group": "Fm-3m", "lattice_lengths_A": [5.945, 5.945, 5.945], "face": "(100)", "cells_in_the_ending": 1, "outer_planes_before_relaxing": "GeTe, GeTe at 3.0 Å", "on_the_relaxed_bare_face": "each element's outermost atom lies at a depth of 0.0 Å for Te and 0.2 Å for Ge", "hse06_gap_eV": 0.28, "r2scan_rvv10_gap_without_spin_orbit_coupling_eV": 0.12, "spin_orbit_coupling_included": true, "bare_ionisation_energy_eV": 4.32, "bare_electron_affinity_eV": 4.04}, "film": {"formula": "Si3N4", "space_group": "P6_3/m", "lattice_lengths_A": [7.597, 7.597, 2.903], "face": "(10-10)", "cells_in_the_ending": 1, "outer_planes_before_relaxing": "Si, N₃ at 0.6 Å, Si at 1.1 Å, Si at 1.5 Å", "on_the_relaxed_bare_face": "each element's outermost atom lies at a depth of 0.0 Å for N and 0.5 Å for Si", "note": "The lattice lengths are the unstrained crystal's, and the bare levels the strained film's.", "hse06_gap_eV": 5.79, "r2scan_rvv10_gap_without_spin_orbit_coupling_eV": 4.97, "spin_orbit_coupling_included": false, "bare_ionisation_energy_eV": 8.33, "bare_electron_affinity_eV": 2.54}, "fit": "4 cells of Si₃N₄(10-10) on 5 of GeTe(100), with [0001] along [001], in 88.3 Å² and 248 atoms; the film is strained by +2.4% and −2.2% in the plane and +0.4% along its normal", "values": {"valence_offset_eV": -1.82, "conduction_offset_eV": 3.69, "work_of_separation_J_per_m2": 1.45, "shortest_distance_across_A": 1.99, "interface_dipole_eV": 2.19, "alignment": "straddling (type I), with the lower conduction edge in GeTe and the higher valence edge in GeTe"}, "standard_errors": {}, "definitions": {"valence_offset_eV": "The film's valence edge less the substrate's.", "conduction_offset_eV": "The film's conduction edge less the substrate's.", "work_of_separation_J_per_m2": "The energy to part the interface into two relaxed slabs, with the film still strained.", "shortest_distance_across_A": "The shortest distance between an atom of the substrate and one of the film.", "interface_dipole_eV": "How far joining raises the film's levels against the substrate's, from where a common vacuum level puts them."}, "search": ["the learned potential PET-MAD, with D3's dispersion, relaxed 32 placings, and has a work of separation of 1.43 J/m² for this one", "GeTe ends, before relaxing and in one cell of its face, in GeTe, GeTe at 3.0 Å", "Si₃N₄ ends, before relaxing and in one cell of its face, in Si, N₃ at 0.6 Å, Si at 1.1 Å, Si at 1.5 Å"], "other_endings": [], "bonding": "shortest distance across 1.99 Å (N–Ge, the film's atom first); contacts within 1.17 times their covalent radii and 0.7 Å of both atoms' shortest: N–Ge 4.5 per nm² at 1.99–2.00 Å, Si–Ge 2.3 per nm² at 2.44–2.56 Å, Si–Te 2.3 per nm² at 2.54–2.59 Å", "structure": {"cell_A": [[4.204, 4.204, 0.0], [-12.611, 8.407, 0.0], [0.0, 0.0, 56.0]], "symbols": "Ge Te Ge Te Ge Te Ge Te Ge Te Ge Te Ge Te Ge Te Ge Te Ge Te Ge Te Ge Te Ge Te Ge Te Ge Te Ge Te Ge Te Ge Te Ge Te Ge Te Ge Te Ge Te Ge Te Ge Te Ge Te Ge Te Ge Te Ge Te Ge Te Ge Te Ge Te Ge Te Ge Te Ge Te Ge Te Ge Te Ge Te Ge Te Ge Te Ge Te Si N N N Si Si N N Si Si N N N Si Si N N N Si Si N N Si Si N N N Si Si N N N Si Si N N Si Si N N N Si Si N N N Si Si N N Si Si N N N Si Si N N N Si Si N N Si Si N N N Si Si N N N Si Si N N Si Si N N N Si Si N N N Si Si N N Si Si N N N Si Si N N N Si Si N N Si Si N N N Si Si N N N Si Si N N Si Si N N N Si Si N N N Si Si N N Si Si N N N Si Si N N N Si Si N N Si Si N N N Si Si N N N Si Si N N Si Si N N N Si", "substrate_atoms": 80, "positions_from_the_learned_potential_A": [[-6.3, 10.68, 7.4], [-8.41, 8.29, 7.23], [-8.41, 8.5, 10.07], [-6.3, 10.41, 10.19], [-6.31, 10.51, 13.21], [-8.41, 8.41, 13.21], [-8.41, 8.41, 16.18], [-6.31, 10.51, 16.18], [-6.31, 10.51, 19.15], [-8.41, 8.41, 19.15], [-8.41, 8.41, 22.13], [-6.31, 10.51, 22.13], [-6.47, 10.53, 25.36], [-8.37, 8.39, 25.01], [-8.71, 8.69, 29.67], [-6.35, 10.54, 28.05], [-2.1, 6.47, 7.4], [-4.2, 4.08, 7.23], [-4.21, 4.3, 10.07], [-2.1, 6.2, 10.19], [-2.1, 6.31, 13.21], [-4.2, 4.2, 13.21], [-4.2, 4.2, 16.18], [-2.1, 6.31, 16.18], [-2.1, 6.31, 19.15], [-4.2, 4.2, 19.15], [-4.2, 4.2, 22.13], [-2.1, 6.31, 22.13], [-2.3, 6.32, 25.36], [-4.19, 4.19, 24.99], [-3.82, 3.78, 29.69], [-2.11, 6.31, 28.0], [-6.3, 6.47, 7.4], [-4.2, 8.29, 7.23], [-4.21, 8.5, 10.07], [-6.3, 6.2, 10.19], [-6.31, 6.31, 13.21], [-4.2, 8.41, 13.21], [-4.2, 8.41, 16.18], [-6.31, 6.31, 16.18], [-6.31, 6.31, 19.15], [-4.2, 8.41, 19.15], [-4.2, 8.41, 22.13], [-6.31, 6.31, 22.13], [-6.52, 6.33, 24.97], [-4.19, 8.4, 25.26], [-4.75, 8.47, 28.17], [-6.24, 6.25, 28.06], [2.1, 2.27, 7.4], [-8.41, 12.49, 7.23], [-0.0, 0.09, 10.07], [-10.51, 10.41, 10.19], [2.1, 2.1, 13.21], [0.0, 0.0, 13.21], [0.0, 0.0, 16.18], [2.1, 2.1, 16.18], [2.1, 2.1, 19.15], [0.0, 0.0, 19.15], [0.0, 0.0, 22.13], [2.1, 2.1, 22.13], [1.89, 2.05, 25.02], [-12.56, 8.41, 25.03], [3.79, 4.46, 28.4], [2.03, 2.26, 28.43], [-2.1, 2.27, 7.4], [0.0, 4.08, 7.23], [-0.0, 4.3, 10.07], [-2.1, 2.0, 10.19], [-2.1, 2.1, 13.21], [0.0, 4.2, 13.21], [0.0, 4.2, 16.18], [-2.1, 2.1, 16.18], [-2.1, 2.1, 19.15], [0.0, 4.2, 19.15], [0.0, 4.2, 22.13], [-2.1, 2.1, 22.13], [-2.32, 2.16, 25.09], [0.0, 4.21, 25.08], [-0.34, 4.35, 27.88], [-2.2, 2.2, 27.9], [-5.63, 7.7, 48.21], [-9.12, 9.09, 48.69], [-7.1, 7.07, 48.77], [2.89, 3.39, 47.97], [-10.09, 10.06, 47.81], [-8.16, 8.13, 47.83], [-6.7, 8.77, 46.86], [-9.77, 9.74, 46.12], [-8.67, 10.74, 45.25], [-6.57, 8.64, 45.06], [-7.03, 7.0, 44.65], [2.99, 3.29, 44.19], [-7.66, 9.73, 44.3], [1.39, 2.79, 43.77], [-7.85, 9.91, 42.58], [-6.11, 6.09, 42.06], [-9.44, 9.41, 42.08], [-6.75, 8.82, 41.84], [-7.24, 7.2, 41.39], [-10.4, 10.37, 41.02], [-9.32, 11.39, 40.09], [-7.12, 7.09, 39.66], [-6.04, 8.11, 38.73], [-9.2, 11.28, 38.36], [-9.69, 9.67, 37.9], [-7.0, 9.07, 37.67], [2.29, 3.99, 37.69], [-8.59, 8.57, 37.17], [-5.22, 7.29, 35.98], [-8.74, 8.71, 35.48], [-6.82, 6.78, 35.49], [-9.37, 11.44, 35.26], [-9.86, 9.83, 34.83], [-7.78, 7.74, 34.43], [-6.68, 8.75, 33.51], [-9.72, 9.68, 33.14], [-8.65, 10.7, 32.22], [-6.66, 8.74, 31.78], [-7.14, 7.12, 31.29], [2.88, 3.39, 31.43], [-7.8, 9.78, 31.09], [1.37, 2.8, 30.85], [-0.38, 2.45, 48.21], [-3.86, 3.84, 48.69], [-1.85, 1.82, 48.77], [-4.47, 6.54, 47.97], [-4.84, 4.81, 47.81], [-2.91, 2.88, 47.83], [-1.44, 3.51, 46.86], [-4.52, 4.49, 46.12], [-3.41, 5.49, 45.25], [-1.31, 3.38, 45.06], [-1.78, 1.75, 44.65], [-4.36, 6.44, 44.19], [-2.4, 4.48, 44.3], [-5.97, 5.94, 43.77], [-2.6, 4.66, 42.58], [-0.86, 0.83, 42.06], [-4.19, 4.15, 42.08], [-1.49, 3.56, 41.84], [-1.98, 1.95, 41.39], [-5.15, 5.12, 41.02], [-4.06, 6.13, 40.09], [-1.87, 1.83, 39.66], [-0.78, 2.85, 38.73], [-3.95, 6.02, 38.36], [-4.44, 4.41, 37.9], [-1.74, 3.82, 37.67], [-5.07, 7.14, 37.69], [-3.34, 3.31, 37.17], [0.03, 2.03, 35.98], [-3.5, 3.46, 35.44], [-1.57, 1.53, 35.47], [-4.12, 6.19, 35.23], [-4.63, 4.59, 34.77], [-2.53, 2.49, 34.4], [-1.44, 3.51, 33.46], [-4.59, 4.55, 33.03], [-3.46, 5.53, 32.09], [-1.42, 3.48, 31.71], [-1.89, 1.86, 31.25], [-4.44, 6.52, 31.03], [-2.57, 4.52, 31.06], [-6.04, 6.02, 30.57], [-7.73, 5.6, 48.21], [-7.01, 11.19, 48.69], [-5.0, 9.17, 48.77], [0.79, 1.28, 47.97], [-7.99, 12.16, 47.81], [-6.06, 10.23, 47.83], [-8.8, 6.67, 46.86], [-7.67, 11.84, 46.12], [-10.77, 8.64, 45.25], [-8.67, 6.54, 45.06], [-4.93, 9.1, 44.65], [0.89, 1.18, 44.19], [-9.76, 7.63, 44.3], [-0.71, 0.68, 43.77], [-9.95, 7.81, 42.58], [-4.01, 8.19, 42.06], [-7.34, 11.51, 42.08], [-8.85, 6.71, 41.84], [-5.13, 9.3, 41.39], [-8.3, 12.47, 41.02], [-11.42, 9.29, 40.09], [-5.02, 9.19, 39.66], [-8.14, 6.01, 38.73], [-11.31, 9.18, 38.36], [-7.59, 11.77, 37.9], [-9.1, 6.97, 37.67], [0.18, 1.88, 37.69], [-6.49, 10.67, 37.17], [-7.32, 5.19, 35.98], [-6.63, 10.81, 35.48], [-4.71, 8.88, 35.49], [-11.48, 9.33, 35.26], [-7.75, 11.92, 34.82], [-5.67, 9.84, 34.43], [-8.79, 6.65, 33.51], [-7.57, 11.74, 33.11], [-10.74, 8.61, 32.21], [-8.76, 6.63, 31.77], [-5.04, 9.22, 31.31], [0.79, 1.28, 31.4], [-9.8, 7.78, 31.09], [-0.73, 0.69, 30.82], [1.72, 4.55, 48.21], [-1.76, 5.94, 48.69], [0.25, 3.92, 48.77], [-6.57, 4.44, 47.97], [-2.74, 6.91, 47.81], [-0.8, 4.98, 47.83], [0.66, 5.62, 46.86], [-2.41, 6.59, 46.12], [-1.31, 7.59, 45.25], [0.79, 5.49, 45.06], [0.33, 3.85, 44.65], [-6.47, 4.34, 44.19], [-0.3, 6.58, 44.3], [-3.86, 8.04, 43.77], [-0.49, 6.76, 42.58], [1.24, 2.93, 42.06], [-2.09, 6.25, 42.08], [0.61, 5.66, 41.84], [0.12, 4.05, 41.39], [-3.05, 7.22, 41.02], [-1.96, 8.24, 40.09], [0.24, 3.93, 39.66], [1.32, 4.95, 38.73], [-1.85, 8.13, 38.36], [-2.34, 6.52, 37.9], [0.36, 5.92, 37.67], [-7.17, 5.04, 37.69], [-1.24, 5.41, 37.17], [2.13, 4.13, 35.98], [-1.39, 5.56, 35.44], [0.54, 3.63, 35.48], [-2.02, 8.29, 35.24], [-2.51, 6.68, 34.77], [-0.42, 4.59, 34.4], [0.66, 5.61, 33.46], [-2.44, 6.61, 33.02], [-1.36, 7.63, 32.09], [0.69, 5.59, 31.71], [0.19, 3.98, 31.19], [-6.56, 4.41, 31.01], [-0.36, 6.74, 31.05], [-3.96, 8.12, 30.57]], "relaxed_positions_A": [[-6.3, 10.68, 7.4], [-8.41, 8.29, 7.23], [-8.41, 8.5, 10.07], [-6.3, 10.41, 10.19], [-6.31, 10.51, 13.21], [-8.41, 8.41, 13.21], [-8.41, 8.41, 16.18], [-6.31, 10.51, 16.18], [-6.31, 10.51, 19.15], [-8.41, 8.41, 19.15], [-8.41, 8.41, 22.13], [-6.31, 10.51, 22.13], [-6.51, 10.57, 25.36], [-8.44, 8.42, 25.03], [-8.72, 8.69, 29.68], [-6.44, 10.6, 28.02], [-2.1, 6.47, 7.4], [-4.2, 4.08, 7.23], [-4.21, 4.3, 10.07], [-2.1, 6.2, 10.19], [-2.1, 6.31, 13.21], [-4.2, 4.2, 13.21], [-4.2, 4.2, 16.18], [-2.1, 6.31, 16.18], [-2.1, 6.31, 19.15], [-4.2, 4.2, 19.15], [-4.2, 4.2, 22.13], [-2.1, 6.31, 22.13], [-2.24, 6.42, 25.35], [-4.21, 4.23, 25.02], [-3.82, 3.8, 29.7], [-2.12, 6.35, 27.99], [-6.3, 6.47, 7.4], [-4.2, 8.29, 7.23], [-4.21, 8.5, 10.07], [-6.3, 6.2, 10.19], [-6.31, 6.31, 13.21], [-4.2, 8.41, 13.21], [-4.2, 8.41, 16.18], [-6.31, 6.31, 16.18], [-6.31, 6.31, 19.15], [-4.2, 8.41, 19.15], [-4.2, 8.41, 22.13], [-6.31, 6.31, 22.13], [-6.54, 6.42, 24.97], [-4.21, 8.43, 25.27], [-4.82, 8.53, 28.16], [-6.26, 6.29, 28.05], [2.1, 2.27, 7.4], [-8.41, 12.49, 7.23], [-0.0, 0.09, 10.07], [-10.51, 10.41, 10.19], [2.1, 2.1, 13.21], [0.0, 0.0, 13.21], [0.0, 0.0, 16.18], [2.1, 2.1, 16.18], [2.1, 2.1, 19.15], [0.0, 0.0, 19.15], [0.0, 0.0, 22.13], [2.1, 2.1, 22.13], [1.92, 2.13, 24.98], [-12.61, 8.39, 25.05], [3.81, 4.54, 28.39], [1.96, 2.2, 28.41], [-2.1, 2.27, 7.4], [0.0, 4.08, 7.23], [-0.0, 4.3, 10.07], [-2.1, 2.0, 10.19], [-2.1, 2.1, 13.21], [0.0, 4.2, 13.21], [0.0, 4.2, 16.18], [-2.1, 2.1, 16.18], [-2.1, 2.1, 19.15], [0.0, 4.2, 19.15], [0.0, 4.2, 22.13], [-2.1, 2.1, 22.13], [-2.3, 2.29, 25.09], [-0.02, 4.2, 25.05], [-0.27, 4.5, 27.83], [-2.23, 2.21, 27.89], [-5.64, 7.71, 48.23], [-9.12, 9.1, 48.71], [-7.11, 7.08, 48.79], [2.88, 3.39, 47.99], [-10.1, 10.07, 47.83], [-8.17, 8.14, 47.85], [-6.7, 8.78, 46.88], [-9.78, 9.75, 46.14], [-8.67, 10.75, 45.27], [-6.57, 8.65, 45.08], [-7.04, 7.01, 44.67], [2.99, 3.29, 44.21], [-7.66, 9.74, 44.32], [1.39, 2.79, 43.79], [-7.85, 9.92, 42.6], [-6.12, 6.09, 42.08], [-9.45, 9.41, 42.1], [-6.75, 8.82, 41.86], [-7.24, 7.21, 41.41], [-10.41, 10.38, 41.04], [-9.32, 11.4, 40.11], [-7.12, 7.09, 39.68], [-6.04, 8.11, 38.75], [-9.21, 11.29, 38.38], [-9.7, 9.68, 37.92], [-7.0, 9.08, 37.69], [2.28, 3.99, 37.71], [-8.6, 8.57, 37.19], [-5.23, 7.29, 36.0], [-8.74, 8.71, 35.49], [-6.82, 6.79, 35.51], [-9.37, 11.45, 35.28], [-9.87, 9.83, 34.84], [-7.78, 7.75, 34.45], [-6.69, 8.76, 33.52], [-9.73, 9.69, 33.15], [-8.66, 10.71, 32.22], [-6.66, 8.73, 31.79], [-7.14, 7.11, 31.3], [2.89, 3.39, 31.4], [-7.81, 9.77, 31.1], [1.36, 2.81, 30.86], [-0.38, 2.46, 48.23], [-3.87, 3.84, 48.71], [-1.85, 1.83, 48.79], [-4.47, 6.55, 47.99], [-4.84, 4.81, 47.83], [-2.91, 2.89, 47.85], [-1.45, 3.52, 46.88], [-4.52, 4.49, 46.14], [-3.42, 5.49, 45.27], [-1.32, 3.39, 45.08], [-1.78, 1.75, 44.67], [-4.37, 6.45, 44.21], [-2.41, 4.48, 44.32], [-5.97, 5.95, 43.79], [-2.6, 4.67, 42.6], [-0.86, 0.84, 42.08], [-4.19, 4.16, 42.1], [-1.5, 3.57, 41.86], [-1.99, 1.95, 41.41], [-5.15, 5.12, 41.04], [-4.07, 6.14, 40.11], [-1.87, 1.84, 39.68], [-0.79, 2.86, 38.75], [-3.95, 6.03, 38.38], [-4.44, 4.42, 37.92], [-1.75, 3.83, 37.69], [-5.08, 7.15, 37.71], [-3.34, 3.32, 37.19], [0.03, 2.04, 36.0], [-3.5, 3.47, 35.46], [-1.57, 1.54, 35.5], [-4.12, 6.2, 35.26], [-4.63, 4.6, 34.78], [-2.53, 2.5, 34.42], [-1.44, 3.52, 33.48], [-4.61, 4.57, 33.04], [-3.47, 5.54, 32.1], [-1.43, 3.48, 31.73], [-1.9, 1.86, 31.26], [-4.44, 6.53, 31.01], [-2.58, 4.53, 31.07], [-6.05, 6.02, 30.57], [-7.74, 5.61, 48.23], [-7.02, 11.2, 48.71], [-5.0, 9.18, 48.79], [0.78, 1.29, 47.99], [-7.99, 12.17, 47.83], [-6.06, 10.24, 47.85], [-8.8, 6.67, 46.88], [-7.67, 11.85, 46.14], [-10.78, 8.65, 45.27], [-8.67, 6.54, 45.08], [-4.93, 9.11, 44.67], [0.89, 1.19, 44.21], [-9.77, 7.64, 44.32], [-0.72, 0.69, 43.79], [-9.96, 7.82, 42.6], [-4.02, 8.19, 42.08], [-7.35, 11.51, 42.1], [-8.86, 6.72, 41.86], [-5.14, 9.31, 41.41], [-8.31, 12.48, 41.04], [-11.43, 9.29, 40.11], [-5.02, 9.2, 39.68], [-8.15, 6.01, 38.75], [-11.31, 9.18, 38.38], [-7.6, 11.78, 37.92], [-9.1, 6.98, 37.69], [0.18, 1.89, 37.71], [-6.5, 10.67, 37.19], [-7.33, 5.19, 36.0], [-6.64, 10.81, 35.49], [-4.72, 8.89, 35.52], [-11.48, 9.34, 35.28], [-7.76, 11.93, 34.83], [-5.68, 9.85, 34.45], [-8.79, 6.65, 33.52], [-7.58, 11.75, 33.12], [-10.75, 8.62, 32.22], [-8.76, 6.63, 31.79], [-5.04, 9.21, 31.32], [0.78, 1.29, 31.4], [-9.8, 7.78, 31.1], [-0.73, 0.7, 30.78], [1.72, 4.56, 48.23], [-1.76, 5.94, 48.71], [0.25, 3.93, 48.79], [-6.57, 4.44, 47.99], [-2.74, 6.92, 47.83], [-0.81, 4.99, 47.85], [0.65, 5.62, 46.88], [-2.42, 6.6, 46.14], [-1.32, 7.6, 45.27], [0.78, 5.49, 45.08], [0.32, 3.86, 44.67], [-6.47, 4.34, 44.21], [-0.31, 6.59, 44.32], [-3.87, 8.05, 43.79], [-0.5, 6.77, 42.6], [1.24, 2.94, 42.08], [-2.09, 6.26, 42.1], [0.6, 5.67, 41.86], [0.12, 4.05, 41.41], [-3.05, 7.23, 41.04], [-1.97, 8.24, 40.11], [0.23, 3.94, 39.68], [1.31, 4.96, 38.75], [-1.85, 8.13, 38.38], [-2.34, 6.52, 37.92], [0.35, 5.93, 37.69], [-7.18, 5.04, 37.71], [-1.24, 5.42, 37.19], [2.13, 4.14, 36.0], [-1.4, 5.57, 35.46], [0.53, 3.64, 35.5], [-2.03, 8.29, 35.26], [-2.52, 6.69, 34.78], [-0.42, 4.6, 34.42], [0.65, 5.62, 33.48], [-2.45, 6.62, 33.03], [-1.37, 7.64, 32.09], [0.69, 5.6, 31.73], [0.18, 3.99, 31.21], [-6.56, 4.41, 30.99], [-0.35, 6.76, 31.07], [-3.97, 8.13, 30.54]], "largest_force_eV_per_A": 0.053}, "notes_on_the_results": {"warnings": ["The slab of Si₃N₄ carries a field, by which its levels are put 0.32 eV higher at the interface than in its middle. The values are less sure for that.", "The joined cell has next to no gap in r²SCAN, so the offsets depend on how the states there are filled.", "The joined cell has rearranged, moving an atom of Ge in GeTe by 1.7 Å, and another search could end elsewhere."]}, "run_times": ["structure search with the learned potential PET-MAD and D3 (248 atoms): 937 s on 16 vCPUs (AMD EPYC).", "r²SCAN+rVV10 potentials and edges of a bulk crystal in our DFT code, 2 runs (2 to 14 atoms): 3 to 7 s each on 16 vCPUs (AMD EPYC).", "HSE06 band edges of a bulk crystal in our DFT code, 2 runs (2 to 14 atoms): 5 to 12 s each on 16 vCPUs (AMD EPYC).", "r²SCAN+rVV10 relaxation of a slab in our DFT code, 3 runs (80 to 248 atoms): 108 to 1,494 s each on 16 vCPUs (AMD EPYC, Intel Xeon).", "r²SCAN+rVV10 single point of a slab in our DFT code, 3 runs (80 to 248 atoms): 49 to 362 s each on 16 vCPUs (AMD EPYC)."]}